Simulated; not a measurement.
{"formula": "Na8HfSb4", "space_group": "Fd-3m", "property": "lattice thermal conductivity", "of": {"temperature_K": 300}, "method": {"name": "the phonons' Boltzmann equation with three-phonon, four-phonon and isotope scattering, and wave-like tunnelling between branches, on forces from r²SCAN+rVV10", "program": "The DFT code, phono3py 4.13 and FourPhonon 1.3, with our own scripts for the force constants", "known_error": "In our test of r²SCAN near 300 K on 44 crystals that are bonded in three dimensions, it lay typically 13% above single crystals' measured values and 50% above polycrystals', and one in ten was off by a factor of 2."}, "notes": ["The crystal is taken as perfectly ordered, and any mixing of its elements on one kind of site, as in a solid solution, would usually lower the conductivity, and greatly if their masses differ widely.", "The conductivity is a mean over directions, for the perfect lattice as it is at 0 K, whether or not that survives to this temperature.", "The force constants were fitted to the forces in 30 randomly displaced supercells, with Born charges found by perturbation theory with r²SCAN.", "The strongest bonds set the cubic forces' share, which says little of a loosely held atom.", "The carriers' medians are weighted by the heat that each mode carries, and that of the free path needn't be the product of the other two. These medians follow whichever modes still carry the heat, so more scattering can raise them.", "Branches are counted from the lowest at each wavevector.", "The phonons' mesh has 343 wavevectors, and a listed mode's share of the heat is that of all its equivalent wavevectors together. The modes nearest Γ also stand for the longer waves that the mesh misses, so their shares, and those of the lowest frequencies, depend on the mesh.", "Tunnelling between branches is in the conductivity, and is left out of the shares of the heat and of the medians.", "An element's sites are numbered in the order in which the structure lists them.", "Wavevectors q are in the reciprocal axes of the conventional cell.", "The values leave out spin–orbit coupling.", "The remaining notes are on the crystal's structure and ground state.", "The gap in r²SCAN+rVV10 is typically 20 to 30% too narrow, by our tests.", "With spin–orbit coupling a gap in r²SCAN+rVV10 is usually too narrow, so it needn't be nearer the real one than the gap without."], "caution": "The crystal's structure or ground state is in some doubt; see the notes after the results.", "structure": {"origin_choice": 2, "cell": {"a": 14.67}, "sites": [["Na", "16c", 0, 0, 0], ["Na", "48f", 0.4012, 0.125, 0.125], ["Hf", "8a", 0.125, 0.125, 0.125], ["Sb", "32e", 0.2345, 0.2345, 0.2345]], "relaxed_in": "r²SCAN+rVV10", "starting_structure": "a guess, made by putting other elements into another crystal's structure, and relaxing or resizing it with learned potentials"}, "values": {"conductivity_W_per_m_K": 0.95, "isotopically_pure_conductivity_W_per_m_K": 0.95, "conductivity_in_100_nm_grains_W_per_m_K": 0.71, "frequency_below_which_heat_is_carried_in_100_nm_grains_cm-1": {"50%": 29, "90%": 85}, "percent_of_heat_by_the_lowest_three_branches_in_100_nm_grains": 75, "lattice_thermal_diffusivity_mm2_per_s": 0.72, "isochoric_heat_capacity_MJ_per_m3_K": 1.32, "heat_carriers": {"median_free_path_nm": 32, "median_speed_km_per_s": 1.7, "median_lifetime_ps": 13, "percent_of_heat_capacity_that_carries_half_the_heat": 0.55}, "frequency_below_which_heat_is_carried_cm-1": {"50%": 23, "90%": 73}, "percent_of_heat_by_frequency_cm-1": {"0 to 20": 48, "20 to 40": 29, "40 to 60": 9, "60 to 80": 6, "80 to 100": 3, "100 to 120": 2, "over 120": 3}, "percent_of_heat_by_branch": {"1": 24, "2": 26, "3": 33, "4": 1, "5": 1, "6": 1, "7 to 78": 15}, "modes_that_carry_the_most_heat": [{"branch": 3, "at": "q = (1/7, 1/7, 1/7)", "equivalent_wavevectors": 8, "frequency_cm-1": 19, "speed_km_per_s": 3.3, "lifetime_ps": 28, "percent_of_heat": 8.9}, {"branch": 3, "at": "q = (2/7, 0, 0)", "equivalent_wavevectors": 6, "frequency_cm-1": 19, "speed_km_per_s": 2.9, "lifetime_ps": 44, "percent_of_heat": 7.4}, {"branch": 2, "at": "q = (1/7, 1/7, 1/7)", "equivalent_wavevectors": 8, "frequency_cm-1": 9, "speed_km_per_s": 1.6, "lifetime_ps": 76, "percent_of_heat": 5.3}, {"branch": 1, "at": "q = (1/7, 1/7, 1/7)", "equivalent_wavevectors": 8, "frequency_cm-1": 9, "speed_km_per_s": 1.6, "lifetime_ps": 76, "percent_of_heat": 5.3}, {"branch": 3, "at": "q = (3/7, 1/7, 1/7)", "equivalent_wavevectors": 24, "frequency_cm-1": 33, "speed_km_per_s": 2.7, "lifetime_ps": 12, "percent_of_heat": 5.2}, {"branch": 1, "at": "q = (3/7, 1/7, 1/7)", "equivalent_wavevectors": 24, "frequency_cm-1": 19, "speed_km_per_s": 1.9, "lifetime_ps": 20, "percent_of_heat": 4.3}, {"branch": 3, "at": "q = (2/7, 2/7, 0)", "equivalent_wavevectors": 12, "frequency_cm-1": 29, "speed_km_per_s": 2.7, "lifetime_ps": 14, "percent_of_heat": 3.3}, {"branch": 2, "at": "q = (3/7, 1/7, 1/7)", "equivalent_wavevectors": 24, "frequency_cm-1": 19, "speed_km_per_s": 1.7, "lifetime_ps": 18, "percent_of_heat": 3.0}], "heat_capacity_weighted_anharmonic_linewidth_percent_of_frequency": 2.9, "cubic_forces_at_classical_thermal_displacements_percent_of_harmonic": 23, "four_phonon_percent_of_heat_carrying_phonons_scattering": 8, "tunnelling_percent_of_conductivity": 18}, "ground_state": {"method": "r²SCAN+rVV10", "program": "dft", "energy_above_hull_meV_per_atom": 0, "magnetic_order": "none"}, "notes_on_the_results": {"notes": ["The conductivity would be 9% higher without four-phonon scattering, and unchanged in the relaxation-time approximation.", "Our own correction for the longest sound waves, which phono3py's mesh samples poorly, gives 13% of the conductivity.", "The grains' walls are taken to scatter every phonon. The conductivity in grains includes 0.17 W/(m K) of tunnelling, which was calculated again with the walls' scattering added to the modes' widths.", "Tunnelling isn't calculated again for the mean values without four-phonon scattering and with one isotope of each element, but is held at 0.17 W/(m K).", "By the fitted force constants, the lowest optical mode at Γ is 54 cm⁻¹, with 87% of its kinetic energy on Sb and 13% on Na (13% on Na2); and the lowest mode of the waves that double the cell, at L, is 24 cm⁻¹, moving the atoms mostly across the wavevector, with 58% of its kinetic energy on Sb, 25% on Hf and 17% on Na (12% on Na2). Under 40 cm⁻¹ the fit can be off by tens of cm⁻¹, and can hide a weak instability. A mode can be low because its atoms are heavy, so these shares needn't show which atom is held most loosely.", "A separate calculation of its harmonic spectrum, by frozen waves, found no imaginary mode at its own wavevectors.", "The remaining notes are on the crystal's structure and ground state.", "The ground state's band edges weren't searched for again with spin–orbit coupling, so its gap with that may be too wide."]}, "run_times": {"this_property": ["Drawing of randomly displaced supercells: 1 s on 4 vCPUs (AMD EPYC).", "r²SCAN+rVV10 single point, 34 runs: from 14 s (104 atoms, 2 k-points) to 1.9 min (130 atoms, 2×2×2 k-mesh) on 16 vCPUs, summing to 26 min.", "r²SCAN DFPT permittivity and Born charges with their ground state (26 atoms, 3×3×3 k-mesh, further k-points of its own for the field's response): 24 s on 16 vCPUs (AMD EPYC).", "phono3py and FourPhonon, phonon Boltzmann transport with three-phonon scattering and randomly sampled four-phonon processes, after a fit of force constants to given forces (26 atoms, 343 three-phonon q-points): 2.9 min on 16 vCPUs (AMD EPYC).", "Together these used 7.8 vCPU-hours."]}}